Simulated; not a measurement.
{"series": "The 180° wall on (10-10), the zigzag inversion boundary IDB*, in AlN alloyed with Ca and Si in the ratio 1:1, in arrangement 1", "what_changes": "the share of its Al that is replaced", "about": "These values are gathered from the members' own records, and the series may have further members that aren't given here. A pair of members is compared in the methods that have both. The methods disagree on it if two put it in opposite orders, each by more than any stated margin, and it's otherwise too close to tell if one is within that margin. Signs are counted likewise. A percentage is null where the mean size is within the margin. Agreement between methods doesn't show that they're right.", "quantities": [{"quantity": "the wall's energy, in mJ/m²", "methods_and_checks": ["Plane-wave PAW DFT at 0 K in the DFT code. The structures are r²SCAN+rVV10's, and the other methods are single points on those, scaled to their own lattices. No directly measured wall energy was found to check these against."], "members": [{"member": "7.4%", "r²SCAN+rVV10": 233.0, "r²SCAN": 221.0, "PBEsol": 228.0, "LDA": 241.0, "HSE06": 224.0}, {"member": "16.7%", "r²SCAN+rVV10": 244.0, "r²SCAN": 232.0, "PBEsol": 235.0, "LDA": 248.0, "HSE06": 233.0}, {"member": "25.9%", "r²SCAN+rVV10": 163.0, "r²SCAN": 155.0, "PBEsol": 156.0, "LDA": 165.0, "HSE06": 154.0}, {"member": "33.3%", "r²SCAN+rVV10": 158.0, "r²SCAN": 151.0, "PBEsol": 148.0, "LDA": 156.0, "HSE06": 150.0}], "agreement": {"margin": 10.0, "all methods": {"on_each_member's_sign": {"agree": 4, "disagree": 0}, "on_each_pair's_order": {"agree": 4, "disagree": 0, "too_close_to_tell": 2}}, "r²SCAN against r²SCAN+rVV10": {"on_each_member's_sign": {"agree": 4, "disagree": 0}, "on_each_pair's_order": {"agree": 5, "disagree": 0, "too_close_to_tell": 1}, "mean_difference": -9.75, "mean_absolute_difference_as_percent_of_the_mean_size": 4.9, "mean_absolute_difference_in_changes_between_members_as_percent_of_their_mean_size": 5.8}, "PBEsol against r²SCAN+rVV10": {"on_each_member's_sign": {"agree": 4, "disagree": 0}, "on_each_pair's_order": {"agree": 4, "disagree": 0, "too_close_to_tell": 2}, "mean_difference": -7.75, "mean_absolute_difference_as_percent_of_the_mean_size": 3.9, "mean_absolute_difference_in_changes_between_members_as_percent_of_their_mean_size": 5.2}, "LDA against r²SCAN+rVV10": {"on_each_member's_sign": {"agree": 4, "disagree": 0}, "on_each_pair's_order": {"agree": 4, "disagree": 0, "too_close_to_tell": 2}, "mean_difference": 3.0, "mean_absolute_difference_as_percent_of_the_mean_size": 2.0, "mean_absolute_difference_in_changes_between_members_as_percent_of_their_mean_size": 9.8}, "HSE06 against r²SCAN+rVV10": {"on_each_member's_sign": {"agree": 4, "disagree": 0}, "on_each_pair's_order": {"agree": 4, "disagree": 0, "too_close_to_tell": 2}, "mean_difference": -9.25, "mean_absolute_difference_as_percent_of_the_mean_size": 4.6, "mean_absolute_difference_in_changes_between_members_as_percent_of_their_mean_size": 2.7}}}, {"quantity": "the mean barrier to one step of the wall, in mJ/m²", "methods_and_checks": ["Plane-wave PAW DFT at 0 K in the DFT code. The structures are r²SCAN+rVV10's, and the other methods are single points on those, scaled to their own lattices. These barriers are for a periodic cell, and none has been checked against a measurement. In AlN eight defects' effects on one changed by 100% of their mean size, on average, in a cell of twice the area. The wall was held flat, so that all the rows of atoms in one plane reverse together. A wall that moves row by row meets lower barriers."], "members": [{"member": "7.4%", "r²SCAN+rVV10": 541.0, "r²SCAN": 541.0, "PBEsol": 496.0, "LDA": 520.0, "HSE06": 538.0}, {"member": "16.7%", "r²SCAN+rVV10": 545.0, "r²SCAN": 545.0, "PBEsol": 498.0, "LDA": 515.0, "HSE06": 543.0}, {"member": "25.9%", "r²SCAN+rVV10": 599.0, "r²SCAN": 597.0, "PBEsol": 554.0, "LDA": 578.0, "HSE06": 598.0}, {"member": "33.3%", "note": "Band 1 passes a form that lies at least 886 meV below both its ends (22% of its height), which the values leave out.", "r²SCAN+rVV10": 558.0}], "agreement": {"margin": 10.0, "all methods": {"on_each_member's_sign": {"agree": 3, "disagree": 0}, "on_each_pair's_order": {"agree": 2, "disagree": 0, "too_close_to_tell": 1}}, "r²SCAN against r²SCAN+rVV10": {"on_each_member's_sign": {"agree": 3, "disagree": 0}, "on_each_pair's_order": {"agree": 2, "disagree": 0, "too_close_to_tell": 1}, "mean_difference": -0.667, "mean_absolute_difference_as_percent_of_the_mean_size": 0.1, "mean_absolute_difference_in_changes_between_members_as_percent_of_their_mean_size": 3.4}, "PBEsol against r²SCAN+rVV10": {"on_each_member's_sign": {"agree": 3, "disagree": 0}, "on_each_pair's_order": {"agree": 2, "disagree": 0, "too_close_to_tell": 1}, "mean_difference": -45.7, "mean_absolute_difference_as_percent_of_the_mean_size": 8.1, "mean_absolute_difference_in_changes_between_members_as_percent_of_their_mean_size": 3.4}, "LDA against r²SCAN+rVV10": {"on_each_member's_sign": {"agree": 3, "disagree": 0}, "on_each_pair's_order": {"agree": 2, "disagree": 0, "too_close_to_tell": 1}, "mean_difference": -24.0, "mean_absolute_difference_as_percent_of_the_mean_size": 4.3, "mean_absolute_difference_in_changes_between_members_as_percent_of_their_mean_size": 15.5}, "HSE06 against r²SCAN+rVV10": {"on_each_member's_sign": {"agree": 3, "disagree": 0}, "on_each_pair's_order": {"agree": 2, "disagree": 0, "too_close_to_tell": 1}, "mean_difference": -2.0, "mean_absolute_difference_as_percent_of_the_mean_size": 0.4, "mean_absolute_difference_in_changes_between_members_as_percent_of_their_mean_size": 3.4}}}]}